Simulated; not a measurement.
{"material": "Im-3m Mo(111) on P-3m1 CaCd₂As₂(0001)", "family": "metals on semiconductors and insulators", "design": {"substrate": "CaCd2As2", "film": "Mo", "fit": 1}, "method": "One abrupt interface between two stoichiometric slabs in vacuum, at 0 K, with the film strained to the substrate. Indices are on the axes of each space group's standard setting. Each crystal was relaxed beforehand in r²SCAN+rVV10 in VASP. The learned potential PET-MAD ranked its faces and endings, and with D3 chose the arrangement, and but for magnetic metals and some other magnets set the film's thinning and inner displacements and each slab's far face, which DFT holds as they are. r²SCAN+rVV10 in our DFT code (PAW, 480 eV, dipole correction) relaxed up to 6 Å on each side of the interface, and the same atoms of each slab alone, for up to three pairs of endings. The values are those of the pair with the highest work of separation less the cost of its two cuts, which is the potential's less what the bare slabs gain in DFT. Band edges are those of the unstrained bulk crystals in HSE06, plus any spin–orbit shift from r²SCAN in VASP, lined up by the atoms' potentials in each slab's middle, and followed to the interface along any field there.", "check_against_measurements": {"summary": "The barriers were compared with published measurements on 249 pairs, whatever face was measured and with a pair's two barriers related by its measured gap, and were 0.45 eV off for electrons and 0.53 for holes (root mean square), with the largest misses on wide gaps. Their differences between two substrates under one metal beat predicting none, though for electrons only narrowly without the gaps of over 5 eV, but those between two metals on one substrate didn't: they were 0.44 eV off against 0.38, though 70% of those measured at 0.2 eV or more had the right sign. The works were compared with those of 62 pairs, mostly from liquid drops on ceramics or glass and then raised by 28% (the median by which the solid metals' calculated surface energies exceed their liquids' measured surface tensions), and were 0.76 J/m² too high on average, most of all on nitrides, SiC and diamond, and their differences were worse than predicting none (1.04 against 0.54 J/m²). The dipole is unchecked. Where two metals' barriers were calculated to differ by 0.65 eV or more, the measured difference was typically a third of that, so a ranking of metals is the calculation's, and may not hold in real contacts. The 25 electron barriers that were calculated at 0.6 eV or less, with 1.5 eV or more for holes, were 0.5 eV too low on average. About a fifth of the library was added after this comparison: most of its magnets, ordered alloys and semimetals, every crystal of over 24 atoms, and those with Pr, Nd or a noble gas. Eleven electron barriers with those metals, seven of them Cr's, were then 0.77 eV off, or 0.43 without Cr on BN, which was 2.2 eV too low. Three more were stopped unfinished.", "properties": {"electron barrier": {"bar": "missed, with an error in a change of substrate of 0.63 eV, against a bar of 0.40 and 1.31 for predicting no change", "least_change_taken_as_resolved": "0.65 eV"}, "hole barrier": {"bar": "missed, with an error in a change of substrate of 0.80 eV, against a bar of 0.40 and 1.71 for predicting no change", "least_change_taken_as_resolved": "0.8 eV"}}, "failed": {"a barrier's change between two metals on one substrate": "an error of 0.44 eV, against a bar of 0.40 and 0.38 for predicting no change", "work of separation": "an error in a change of 1.04 J/m², against a bar of 0.45 and 0.54 for predicting no change"}}, "known_limit": "Against measurements of liquid metals on crystals with a gap, this method's works of separation did worse than predicting no change. They are those of ideal, clean faces, and can be many times the measured ones, above all on diamond, SiC and nitrides.", "warnings": ["Nothing tests how far the two crystals would react in time, or whether this interface could be grown. Other faces, endings or oxygen contents can give very different values."], "substrate": {"formula": "CaCd2As2", "space_group": "P-3m1", "lattice_lengths_A": [4.398, 4.398, 7.155], "face": "(0001)", "cells_in_the_ending": 1, "outer_planes_before_relaxing": "Cd, As at 0.9 Å, Ca at 2.6 Å", "on_the_relaxed_bare_face": "each element's outermost atom lies at a depth of 0.0 Å for Cd, 0.6 Å for As and 2.4 Å for Ca", "hse06_gap_eV": 0.91, "r2scan_rvv10_gap_without_spin_orbit_coupling_eV": 0.77, "spin_orbit_coupling_included": true, "bare_ionisation_energy_eV": 4.22, "bare_electron_affinity_eV": 3.32}, "film": {"formula": "Mo", "space_group": "Im-3m", "lattice_lengths_A": [3.149, 3.149, 3.149], "face": "(111)", "cells_in_the_ending": 1, "outer_planes_before_relaxing": "Mo, Mo at 0.9 Å, Mo at 1.8 Å, Mo at 2.7 Å", "note": "The lattice lengths are the unstrained crystal's, and the bare levels the strained film's.", "bare_work_function_eV": 4.0}, "fit": "1 cell of Mo(111) on 1 of CaCd₂As₂(0001), with [1-10] along [11-20], in 16.7 Å² and 33 atoms; the film is strained by −1.2% and −1.2% in the plane and +1.1% along its normal", "values": {"electron_barrier_eV": 0.59, "hole_barrier_eV": 0.32, "work_of_separation_J_per_m2": 2.9, "shortest_distance_across_A": 2.57, "interface_dipole_eV": 0.09}, "standard_errors": {}, "definitions": {"electron_barrier_eV": "The substrate's conduction edge less the Fermi level.", "hole_barrier_eV": "The Fermi level less the substrate's valence edge.", "work_of_separation_J_per_m2": "The energy to part the interface into two relaxed slabs, with the film still strained.", "shortest_distance_across_A": "The shortest distance between an atom of the substrate and one of the film.", "interface_dipole_eV": "How far joining raises the film's levels against the substrate's, from where a common vacuum level puts them."}, "search": ["the learned potential PET-MAD, with D3's dispersion, relaxed 32 placings, and has a work of separation of 2.77 J/m² for this one", "CaCd₂As₂ ends, before relaxing and in one cell of its face, in Cd, As at 0.9 Å, Ca at 2.6 Å"], "other_endings": [], "bonding": "shortest distance across 2.57 Å (Mo–As, the film's atom first); contacts within 1.17 times their covalent radii and 0.7 Å of both atoms' shortest: Mo–As 6.0 per nm² at 2.57 Å, Mo–Cd 41.8 per nm² at 2.91–3.37 Å", "structure": {"cell_A": [[4.398, 0.0, 0.0], [-2.199, 3.808, 0.0], [0.0, 0.0, 51.84]], "symbols": "Cd As Ca As Cd Cd As Ca As Cd Cd As Ca As Cd Cd As Ca As Cd Mo Mo Mo Mo Mo Mo Mo Mo Mo Mo Mo Mo Mo", "substrate_atoms": 20, "positions_from_the_learned_potential_A": [[2.2, 1.27, 6.62], [-0.0, 2.54, 7.19], [0.0, 0.0, 9.0], [2.2, 1.27, 10.68], [0.0, 2.54, 11.59], [2.2, 1.27, 13.5], [0.0, 2.54, 14.43], [0.0, 0.0, 16.12], [2.2, 1.27, 17.81], [0.0, 2.54, 18.74], [2.2, 1.27, 20.65], [0.0, 2.54, 21.59], [0.0, 0.0, 23.27], [2.2, 1.27, 24.96], [0.0, 2.54, 25.9], [2.2, 1.27, 27.81], [-0.0, 2.54, 28.73], [2.2, 3.81, 30.4], [2.19, 1.27, 32.07], [-0.01, 2.54, 33.18], [2.19, 1.27, 45.22], [-0.01, 2.54, 44.5], [2.19, 3.81, 43.74], [2.19, 1.27, 42.74], [-0.01, 2.54, 41.83], [4.39, 0.0, 40.94], [2.19, 1.27, 39.98], [-0.01, 2.54, 39.05], [4.39, 0.0, 38.13], [2.19, 1.27, 37.25], [-0.01, 2.54, 36.29], [4.39, 0.0, 35.43], [2.19, 1.27, 34.64]], "relaxed_positions_A": [[2.2, 1.27, 6.62], [-0.0, 2.54, 7.19], [0.0, 0.0, 9.0], [2.2, 1.27, 10.68], [0.0, 2.54, 11.59], [2.2, 1.27, 13.5], [0.0, 2.54, 14.43], [0.0, 0.0, 16.12], [2.2, 1.27, 17.81], [0.0, 2.54, 18.74], [2.2, 1.27, 20.65], [0.0, 2.54, 21.59], [0.0, 0.0, 23.27], [2.2, 1.27, 24.96], [0.0, 2.54, 25.9], [2.2, 1.27, 27.81], [0.01, 2.54, 28.73], [2.2, 3.81, 30.42], [2.2, 1.27, 32.1], [0.0, 2.54, 33.24], [2.17, 1.28, 45.21], [-0.03, 2.55, 44.49], [2.17, 3.82, 43.73], [2.17, 1.28, 42.74], [-0.03, 2.56, 41.83], [4.36, 0.02, 40.93], [2.16, 1.29, 39.97], [-0.02, 2.55, 39.07], [4.38, 0.01, 38.12], [2.18, 1.28, 37.27], [-0.0, 2.54, 36.28], [4.38, 0.01, 35.44], [2.2, 1.27, 34.67]], "largest_force_eV_per_A": 0.07}, "run_times": ["structure search with the learned potential PET-MAD and D3 (33 atoms): 83 s on 16 vCPUs (AMD EPYC).", "r²SCAN+rVV10 potentials and edges of a bulk crystal in our DFT code (5 atoms): 4 s on 16 vCPUs (AMD EPYC).", "HSE06 band edges of a bulk crystal in our DFT code (5 atoms): 9 s on 16 vCPUs (AMD EPYC).", "r²SCAN+rVV10 relaxation of a slab in our DFT code, 3 runs (13 to 33 atoms): 14 to 112 s each on 16 vCPUs (AMD EPYC, Intel Xeon).", "r²SCAN+rVV10 single point of a slab in our DFT code, 3 runs (13 to 33 atoms): 15 to 97 s each on 16 vCPUs (AMD EPYC, Intel Xeon)."]}